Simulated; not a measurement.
{"material": "P-4m2 AlGaAs₂(100) [zincblende (110)] on P-4m2 AlInAs₂(100) [zincblende (110)]", "family": "junctions of semiconductors and insulators", "design": {"substrate": "AlInAs2", "film": "AlGaAs2", "fit": 1}, "method": "One abrupt interface between two stoichiometric slabs in vacuum, at 0 K, with the film strained to the substrate. Indices are on the axes of each space group's standard setting. Each crystal was relaxed beforehand in r²SCAN+rVV10 in VASP. The learned potential PET-MAD ranked its faces and endings, and with D3 chose the arrangement, and but for magnetic metals and some other magnets set the film's thinning and inner displacements and each slab's far face, which DFT holds as they are. r²SCAN+rVV10 in our DFT code (PAW, 480 eV, dipole correction) relaxed up to 6 Å on each side of the interface, and the same atoms of each slab alone, for up to three pairs of endings. The values are those of the pair with the highest work of separation less the cost of its two cuts, which is the potential's less what the bare slabs gain in DFT. Band edges are those of the unstrained bulk crystals in HSE06, plus any spin–orbit shift from r²SCAN in VASP, lined up by the atoms' potentials in each slab's middle, and followed to the interface along any field there.", "check_against_measurements": {"summary": "The valence offsets were compared with published measurements on 103 pairs, whatever face was measured, and the conduction offsets on 40, many of them derived from measured gaps. They were 0.91 and 0.93 eV off (root mean square). Half of the valence offsets were within 0.38 eV, but 19 missed by over 1 eV, and the worst by 3.9 eV. Sorted afterwards, those with a face that is said to be made neutral by a partly filled plane, or with a warning of a field, did no better than predicting no change, and those with a gap of over 6 eV were about 1.2 eV off. The work and the dipole are unchecked. About a fifth of the library was added after this comparison: most of its magnets, ordered alloys and semimetals, every crystal of over 24 atoms, and those with Pr, Nd or a noble gas.", "properties": {"valence offset": {"bar": "missed, with a mean error in a change of 0.92 eV, against a bar of 0.35 and 1.76 for predicting no change", "least_change_taken_as_resolved": "0.95 eV"}, "conduction offset": {"bar": "missed, with a mean error in a change of 0.70 eV, against a bar of 0.35 and 1.42 for predicting no change", "least_change_taken_as_resolved": "0.95 eV"}}}, "warnings": ["Under this face, AlInAs₂'s ordered cell has planes with unlike shares of In and Al, where a random alloy's are alike. So its bare levels and the values belong to this ordering and ending, and needn't be the alloy's.", "Under this face, AlGaAs₂'s ordered cell has planes with unlike shares of Ga and Al, where a random alloy's are alike. So its bare levels and the values belong to this ordering and ending, and needn't be the alloy's.", "AlInAs₂ is a small ordered cell, which stands for a crystal whose mixed atoms are usually disordered. Its gap and band edges may differ from a random one's by a few tenths of an eV.", "AlGaAs₂ is a small ordered cell, which stands for a crystal whose mixed atoms are usually disordered. Its gap and band edges may differ from a random one's by a few tenths of an eV.", "Nothing tests how far the two crystals would react in time, or whether this interface could be grown. Other faces, endings or oxygen contents can give very different values."], "substrate": {"formula": "AlInAs2", "space_group": "P-4m2", "lattice_lengths_A": [4.14, 4.14, 5.898], "face": "(100)", "cells_in_the_ending": 1, "outer_planes_before_relaxing": "AlAs, InAs at 2.1 Å", "on_the_relaxed_bare_face": "each element's outermost atom lies at a depth of 0.0 Å for As, 0.8 Å for Al and 2.2 Å for In", "hse06_gap_eV": 1.4, "r2scan_rvv10_gap_without_spin_orbit_coupling_eV": 1.22, "spin_orbit_coupling_included": true, "bare_ionisation_energy_eV": 5.45, "bare_electron_affinity_eV": 4.05}, "film": {"formula": "AlGaAs2", "space_group": "P-4m2", "lattice_lengths_A": [3.996, 3.996, 5.672], "face": "(100)", "cells_in_the_ending": 1, "outer_planes_before_relaxing": "AlAs, GaAs at 2.0 Å", "on_the_relaxed_bare_face": "each element's outermost atom lies at a depth of 0.0 Å for As, 0.6 Å for Al and 2.1 Å for Ga", "note": "The lattice lengths are the unstrained crystal's, and the bare levels the strained film's.", "hse06_gap_eV": 1.75, "r2scan_rvv10_gap_without_spin_orbit_coupling_eV": 1.46, "spin_orbit_coupling_included": true, "bare_ionisation_energy_eV": 5.55, "bare_electron_affinity_eV": 3.8}, "fit": "1 cell of AlGaAs₂(100) on 1 of AlInAs₂(100), with [010] along [010], in 24.4 Å² and 48 atoms; the film is strained by +4.0% and +3.6% in the plane and −1.9% along its normal", "values": {"valence_offset_eV": -0.14, "conduction_offset_eV": 0.22, "work_of_separation_J_per_m2": 1.89, "shortest_distance_across_A": 2.46, "interface_dipole_eV": -0.04, "alignment": "between types I and II, as the two valence edges are nearly level"}, "standard_errors": {}, "definitions": {"valence_offset_eV": "The film's valence edge less the substrate's.", "conduction_offset_eV": "The film's conduction edge less the substrate's.", "work_of_separation_J_per_m2": "The energy to part the interface into two relaxed slabs, with the film still strained.", "shortest_distance_across_A": "The shortest distance between an atom of the substrate and one of the film.", "interface_dipole_eV": "How far joining raises the film's levels against the substrate's, from where a common vacuum level puts them."}, "search": ["the learned potential PET-MAD, with D3's dispersion, relaxed 64 placings of 4 pairs of endings, and has a work of separation of 1.89 J/m² for this one", "AlInAs₂ ends, before relaxing and in one cell of its face, in AlAs, InAs at 2.1 Å", "AlGaAs₂ ends, before relaxing and in one cell of its face, in AlAs, GaAs at 2.0 Å", "AlInAs₂'s indices are on its ordered cell's axes, and its (100) is the (110) face of its parent zincblende", "AlGaAs₂'s indices are on its ordered cell's axes, and its (100) is the (110) face of its parent zincblende"], "other_endings": ["in the same DFT with AlGaAs₂ ending in GaAs, AlAs at 2.0 Å, which ranks 0.17 J/m² behind: valence offset −0.14 eV, conduction offset +0.21 eV, dipole +0.08 eV and work of separation 1.72 J/m², with a bare ionisation energy of 5.67 eV for AlGaAs₂ and Ga–As nearest across (its joined cell's furthest atom, of As, moved 0.06 Å)", "in the same DFT with AlInAs₂ ending in InAs, AlAs at 2.1 Å, which ranks 0.18 J/m² behind: valence offset −0.12 eV, conduction offset +0.23 eV, dipole +0.09 eV and work of separation 1.72 J/m², with a bare ionisation energy of 5.33 eV for AlInAs₂ and Al–As nearest across (its joined cell's furthest atom, of As, moved 0.06 Å)"], "bonding": "shortest distance across 2.46 Å (Al–As, the film's atom first); contacts within 1.17 times their covalent radii and 0.7 Å of both atoms' shortest: Al–As 4.1 per nm² at 2.46 Å, As–Al 4.1 per nm² at 2.48 Å", "structure": {"cell_A": [[4.14, 0.0, 0.0], [0.0, 5.898, 0.0], [0.0, 0.0, 60.48]], "symbols": "In As Al As In As Al As In As Al As In As Al As In As Al As In As Al As Ga As Al As Ga As Al As Ga As Al As Ga As Al As Ga As Al As Ga As Al As", "substrate_atoms": 24, "positions_from_the_learned_potential_A": [[4.14, 5.46, 7.58], [2.07, 4.08, 6.93], [2.07, 2.95, 9.11], [0.0, 1.6, 9.18], [0.0, 5.88, 11.27], [2.07, 4.27, 11.23], [2.07, 2.95, 13.32], [0.0, 1.6, 13.32], [0.0, 0.0, 15.39], [2.07, 4.3, 15.39], [2.07, 2.95, 17.46], [0.0, 1.6, 17.46], [0.0, 0.0, 19.53], [2.07, 4.3, 19.53], [2.07, 2.95, 21.6], [0.0, 1.6, 21.6], [0.0, 0.0, 23.67], [2.07, 4.3, 23.67], [2.07, 2.94, 25.72], [4.14, 1.6, 25.74], [4.14, 0.0, 27.83], [2.07, 4.29, 27.78], [2.06, 2.97, 29.85], [4.13, 1.59, 29.93], [2.06, 2.6, 52.88], [4.14, 1.44, 53.55], [4.14, 0.07, 51.49], [2.07, 4.54, 51.41], [2.06, 3.0, 49.44], [4.14, 1.54, 49.46], [4.13, 0.06, 47.49], [2.06, 4.53, 47.49], [2.06, 3.01, 45.53], [4.13, 1.56, 45.53], [4.13, 0.06, 43.57], [2.06, 4.53, 43.57], [2.06, 3.01, 41.61], [4.13, 1.56, 41.61], [4.13, 0.06, 39.65], [2.06, 4.53, 39.65], [2.06, 3.01, 37.69], [4.13, 1.56, 37.69], [4.13, 0.05, 35.73], [2.06, 4.52, 35.72], [2.06, 3.01, 33.76], [4.13, 1.56, 33.78], [4.13, 0.05, 31.84], [2.06, 4.52, 31.79]], "relaxed_positions_A": [[4.14, 5.46, 7.58], [2.07, 4.08, 6.93], [2.07, 2.95, 9.11], [0.0, 1.6, 9.18], [0.0, 5.88, 11.27], [2.07, 4.27, 11.23], [2.07, 2.95, 13.32], [0.0, 1.6, 13.32], [0.0, 0.0, 15.39], [2.07, 4.3, 15.39], [2.07, 2.95, 17.46], [0.0, 1.6, 17.46], [0.0, 0.0, 19.53], [2.07, 4.3, 19.53], [2.07, 2.95, 21.6], [0.0, 1.6, 21.6], [0.0, 0.0, 23.67], [2.07, 4.3, 23.67], [2.07, 2.95, 25.73], [4.14, 1.6, 25.74], [4.14, 0.01, 27.83], [2.07, 4.3, 27.78], [2.06, 2.97, 29.86], [4.13, 1.58, 29.94], [2.06, 2.6, 52.91], [4.14, 1.44, 53.58], [4.14, 0.07, 51.52], [2.07, 4.55, 51.44], [2.06, 3.01, 49.47], [4.14, 1.54, 49.49], [4.13, 0.06, 47.52], [2.06, 4.53, 47.52], [2.06, 3.02, 45.56], [4.13, 1.56, 45.56], [4.13, 0.06, 43.6], [2.06, 4.53, 43.6], [2.06, 3.02, 41.64], [4.13, 1.56, 41.64], [4.13, 0.06, 39.68], [2.06, 4.53, 39.68], [2.06, 3.02, 37.72], [4.13, 1.56, 37.72], [4.13, 0.06, 35.75], [2.06, 4.52, 35.74], [2.06, 3.0, 33.78], [4.13, 1.56, 33.8], [4.13, 0.04, 31.85], [2.06, 4.52, 31.8]], "largest_force_eV_per_A": 0.013}, "run_times": ["structure search with the learned potential PET-MAD and D3 (48 atoms): 93 s on 16 vCPUs (AMD EPYC).", "r²SCAN+rVV10 potentials and edges of a bulk crystal in our DFT code, 2 runs (4 atoms): 4 to 7 s each on 16 vCPUs (AMD EPYC, Intel Xeon).", "HSE06 band edges of a bulk crystal in our DFT code, 2 runs (4 atoms): 7 to 9 s each on 16 vCPUs (AMD EPYC).", "r²SCAN+rVV10 relaxation of a slab in our DFT code, 7 runs (24 to 48 atoms): 31 to 152 s each on 16 vCPUs (AMD EPYC, Intel Xeon).", "r²SCAN+rVV10 single point of a slab in our DFT code, 7 runs (24 to 48 atoms): 16 to 155 s each on 16 vCPUs (AMD EPYC, Intel Xeon)."]}